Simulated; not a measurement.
{"formula": "La4Ir3", "space_group": "R-3m", "property": "plasma frequency and Fermi velocity", "method": {"name": "r²SCAN", "program": "The DFT code and BoltzTraP2 26.3.1", "known_error": "In our tests on 28 metals, its plasma frequencies missed the measured ones by 13% in the median and were mostly too high, most of all in the magnets Fe and FeSn, at 1.7 and 2.6 times the measured."}, "notes": ["BoltzTraP2 interpolated the bands from 2128 irreducible k-points. The sums over the Fermi surface are at 300 K, without spin–orbit coupling. The plasma frequency is Drude's, unscreened. All electrons are taken to have one mean free path λ, which isn't calculated. Correlations that make electrons heavier are left out."], "values": {"plasma_frequency_eV": 3.33, "rms_fermi_velocity_1e5_m_per_s": 5.22, "resistivity_times_mean_free_path_1e-16_ohm_m2": 24.9, "lowest_plasma_frequency_eV": 2.96, "highest_plasma_frequency_eV": 3.5, "resistivity_times_mean_free_path_along_best_axis_1e-16_ohm_m2": 22.6, "resistivity_times_mean_free_path_along_worst_axis_1e-16_ohm_m2": 31.6}, "structure": {"cell": {"a": 5.018, "c": 24.966}, "sites": [["La", "6c", 0, 0, 0.1251], ["La", "6c", 0, 0, 0.3748], ["Ir", "3a", 0, 0, 0], ["Ir", "6c", 0, 0, 0.2464]], "relaxed_in": "r²SCAN", "starting_structure": "a guess, made by putting other elements into a known structure and scaling its cell"}, "ground_state": {"method": "r²SCAN", "program": "dft", "energy_above_hull_meV_per_atom": 58, "magnetic_order": "none"}, "notes_on_the_results": {"notes": ["The plasma frequency is 3.50 eV in the ab plane and 2.96 along c, with a root mean square of 3.33. On their own k-mesh, these sums have 0.40 states per eV and atom at the Fermi level.", "The resistivity times λ is 22.6 × 10⁻¹⁶ Ω m² in the ab plane and 31.6 along c, with a harmonic mean of 24.9.", "The remaining notes are on the crystal's structure and ground state.", "The crystal lies 58 meV per atom above another structure of this formula, one built by analogy with a form of La₄Rh₃, in space group I-43d."]}, "run_times": {"this_property": ["r²SCAN single point with band energies, 2 runs (7 atoms, 256 k-points): 23 s (bands at 58 k-points) and 93 s (bands at 132 k-points) on 4 vCPUs (Intel Xeon).", "r²SCAN single point with band energies, 8 runs (7 atoms, 256 k-points): from 13 s to 52 s (both of those: bands at 320 k-points) on 16 vCPUs (Intel Xeon), summing to 3.5 min.", "BoltzTraP2, band interpolation and Boltzmann transport, 5 runs (7 atoms, 4 bands): from 4 s (58 irreducible k-points) to 25 s (2,128 irreducible k-points) on 4 vCPUs (AMD EPYC), summing to 43 s.", "Together these used 66 vCPU-minutes."]}}